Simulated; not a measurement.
{"reaction": "GaF3 + SiCl4 → GaClF2 + SiCl3F", "what": "Exchange of ligands in the gas: F on Ga changes places with Cl on the Si of SiCl4.", "about": "One reaction of two uncharged molecules in the gas. The first is a precursor for atomic layer or chemical vapour deposition, a fragment of one or the product of its earlier exchanges, and the other a co-reactant, etchant, by-product or radical that it may meet. Such reactions run where doses overlap, and are only analogues of those on a surface. The reaction was listed by rule, so the same pair may react faster in another way, and its molecules may never have been made. Each is taken as a monomer, though some, such as BH3 and many of Al's, dimerise. Formulas show which atoms are joined, and no multiple bonds.", "method": {"program": "PySCF 2.15.1, in Gaussian basis sets with density fitting. Elements beyond Kr have scalar-relativistic core potentials, and lighter ones no relativity.", "search": "The learned potential OrbMol-v2 searched each molecule's shapes, conformers and spins. It sought the path from random guesses with the bonds half made, and by drawing the free molecules together, and followed each saddle down on both sides. Isomers of one complex are taken to interconvert freely.", "structures": "The lowest few forms of each molecule and the lowest path's saddles were relaxed in ωB97X-D3(BJ), in def2-TZVP with def2-SVP on C and H. So were that path's intermediates, and the reactants' complex and the deepest one where the potential binds them by over 34 kJ/mol, in one whole spin. That functional also gave the harmonic vibrations (by finite differences), the dipoles, the Mayer bond orders and the Hirshfeld charges, whose free atoms are spherical, spin-restricted Hartree–Fock ones.", "energies": "Single points on those structures in def2-TZVPD, with no counterpoise correction. ωB97M-V is the main method, and each molecule has the spin that is lowest in it. Open shells are unrestricted, and so is a singlet saddle, pair's complex or molecule with a partly filled d shell, where ωB97X-D3(BJ) finds that lower. Those states were tested for stability only in that functional, from which the others start. The d⁰ molecules of Cr, Ru and Os were tested too, unless a doubt says otherwise, but are taken as open shells only where all four functionals prefer that by 8 kJ/mol or more, since exact exchange favours it. Other singlet molecules are restricted and untested. r²SCAN has no exact exchange, and usually puts barriers too low. Spin–orbit coupling is left out, but for the levels of free O, OH and halogen atoms, which are from separate first-order PBE0 runs in our DFT code.", "CCSD(T)": "On restricted Hartree–Fock orbitals with a frozen core, in def2-TZVPP, plus MP2's change on going to def2-QZVPP. It isn't extrapolated to a complete basis. Transition metals' outer s and p shells, and the d shells of Ga to Br and In to I, are correlated in these valence bases with no counterpoise correction, which overbinds their saddles and complexes (by up to 26 kJ/mol, or 39%, in a few tests in MP2).", "thermal_terms": "Ideal gases at 1 bar, of rigid rotors with unscaled harmonic vibrations, each in one conformer. The entropy of modes under about 100 cm⁻¹ is damped by Grimme's formula. All the methods share these terms.", "rates": "Transition-state theory from the free reactants over each saddle, with Eckart's tunnelling. That is in series with their meeting, as hard spheres 5 Å across, and with the products' parting, by detailed balance with such a meeting (or for a single product, with its falling apart at kT/h). They're forward rates, in the limit of high pressure, with any complex in a steady state. An error of 10 kJ/mol changes one eightfold at 300 °C. The shared entropies' error can be tenfold too, and isn't in the spread."}, "known_errors": ["Against measurements on small molecules, ωB97M-V missed three of our five marks. Its reaction enthalpies are off by 7 kJ/mol on average (8%) in 27 cases with no transition metal, which passed, and by 20 (24%) in 14 with one, which missed. Its 16 rates of abstraction are off threefold on average, which passed. Its 12 other rates are off twentyfold, and their changes between like cases by 106%, which missed. The worst are its only two of transition metals: Ti(NMe2)4 with NH3 is ten million times too slow, for no known reason, and Fe(CO)4 with H2, which changes spin, 20,000 times too fast. Its 20 activation energies are off by 7 kJ/mol (42%), which missed. In that order CCSD(T), which lacks that Ti case, is off by 6%, 16%, elevenfold, eightfold and 21%. Four more cases have no calculated rate. Nearly all the rates are of silanes and germanes, and none is of Mo, W, Ru, Rh or Ir, nor of an exchange between centres, a silylation, an addition to an oxo or a transfer of O.", "In 47 random cases with a rate, most of them small, a separate search from other random starts gave one over ten times higher in 1 (2%), by 300,000 times, and over ten times lower in 2.", "DFT refines only the potential's lowest saddle for a stage, unless that fails. "], "molecules": {"GaF3": {"spin": "singlet", "reacting_bonds": ["Ga–F 1.73 Å, order 1.06"], "charges_e": ["Ga +0.83"], "dipole_D": 0.02, "symmetry_number": 6}, "SiCl4": {"spin": "singlet", "reacting_bonds": ["Si–Cl 2.02 Å, order 1.25"], "charges_e": ["Si +0.34"], "dipole_D": 0.01, "symmetry_number": 12}, "GaClF2": {"spin": "singlet", "reacting_bonds": ["Ga–Cl 2.09 Å, order 1.22"], "charges_e": ["Ga +0.72"], "dipole_D": 0.96, "symmetry_number": 2}, "SiCl3F": {"spin": "singlet", "reacting_bonds": ["Si–F 1.58 Å, order 1.18"], "charges_e": ["Si +0.42"], "dipole_D": 0.54, "symmetry_number": 3}}, "reaction_enthalpy_at_298_K_kJ_mol": {"ωB97M-V": -86.5, "PW6B95-D3(BJ)": -85.7, "PBE0-D3(BJ)": -82.7, "r²SCAN-D4": -87.5, "CCSD(T)": -88.8, "range": "6.1 kJ/mol, 7% of their mean size", "signs": "agree"}, "of_which_zero_point_kJ_mol": 1.2, "reaction_entropy_at_298_K_J_mol_K": 20.2, "ωB97M-V_reaction_free_energy_at_1_bar_kJ_mol": {"100 °C": -94.1, "200 °C": -96.1, "300 °C": -98.0, "400 °C": -100.0}, "paths": [{"whole_spin": "singlet", "tries": 192, "path": "The lowest found. A lower one may exist.", "stages": [{"saddle_between": "the reactants' complex and the products' complex, by descents in DFT", "imaginary_mode_cm-1": "75i", "enthalpy_over_the_free_reactants_at_298_K_kJ_mol": {"ωB97M-V": -13.4, "PW6B95-D3(BJ)": -13.6, "PBE0-D3(BJ)": -10.1, "r²SCAN-D4": -17.6, "CCSD(T)": -7.6, "range": "10.0 kJ/mol, 80% of their mean size", "signs": "agree"}, "of_which_zero_point_kJ_mol": 3.1, "entropy_at_298_K_J_mol_K": -158.1, "parting": ["Ga–F 1.93 Å, order 0.47", "Si–Cl 2.39 Å, order 0.63"], "forming": ["Ga–Cl 2.22 Å, order 0.73", "Si–F 1.80 Å, order 0.68"], "charge_on_the_first_reactants_atoms_e": -0.06, "structure_Å": "Ga 0.00 0.00 0.00; F -1.00 0.18 -1.40; F -0.17 -1.32 1.10; F 1.85 0.09 -0.53; Cl 3.23 3.40 0.72; Si 2.68 1.66 -0.25; Cl 4.38 0.60 0.11; Cl 0.62 1.92 0.94; Cl 2.32 2.29 -2.14"}], "lowest_complexes_found": [{"what": "the products' complex", "enthalpy_over_the_free_reactants_at_298_K_kJ_mol": {"ωB97M-V": -123.4, "PW6B95-D3(BJ)": -119.9, "PBE0-D3(BJ)": -114.8, "r²SCAN-D4": -126.5, "range": "11.7 kJ/mol, 10% of their mean size", "signs": "agree"}, "entropy_at_298_K_J_mol_K": -130.3, "parting": ["Ga–F 2.17 Å, order 0.21", "Si–Cl 4.83 Å, order 0.00"], "forming": ["Ga–Cl 2.10 Å, order 1.18", "Si–F 1.63 Å, order 0.96"], "charge_on_the_first_reactants_atoms_e": -0.12}, {"what": "the reactants' complex", "enthalpy_over_the_free_reactants_at_298_K_kJ_mol": {"ωB97M-V": -37.4, "PW6B95-D3(BJ)": -37.0, "PBE0-D3(BJ)": -35.7, "r²SCAN-D4": -42.2, "range": "6.5 kJ/mol, 17% of their mean size", "signs": "agree"}, "entropy_at_298_K_J_mol_K": -131.2, "parting": ["Ga–F 1.75 Å, order 0.97", "Si–Cl 2.09 Å, order 1.02"], "forming": ["Ga–Cl 2.50 Å, order 0.32", "Si–F 3.30 Å, order 0.02"], "charge_on_the_first_reactants_atoms_e": -0.28}]}], "rates": {"°C": [100, 200, 300, 400], "log10_rate_constant_cm3_per_molecule_and_s": {"ωB97M-V": [-12.9, -13.2, -13.3, -13.4], "PW6B95-D3(BJ)": [-12.9, -13.1, -13.3, -13.4], "PBE0-D3(BJ)": [-13.4, -13.5, -13.6, -13.7], "r²SCAN-D4": [-12.3, -12.7, -13.0, -13.1], "CCSD(T)": [-13.7, -13.8, -13.9, -13.9], "range": [1.4, 1.1, 0.9, 0.8]}, "ωB97M-V_log10_chance_per_collision": [-3.3, -3.6, -3.8, -4.0], "ωB97M-V_limited_at_300_°C_by": "a saddle", "ωB97M-V_tunnelling_factor_at_the_highest_saddle": [1.0, 1.0, 1.0, 1.0]}, "doubts": ["Some of these results are doubtful; see the notes after them."], "notes_on_the_results": {"doubts": ["Its highest saddle lies below the free reactants in electronic energy, where transition-state theory overstates the rate. No barrier was sought on the way into the complex before it."]}, "run_times": ["search over shapes, conformers and spins, with the learned potential OrbMol-v2, 4 runs (4 to 5 atoms): 10 to 20 s each on 4 vCPUs (AMD EPYC, Intel Xeon).", "ωB97X-D3(BJ) relaxations and vibrations, and single points in four functionals, in PySCF, 2 runs (4 atoms): 86 to 106 s each on 4 vCPUs (AMD EPYC, Intel Xeon).", "ωB97X-D3(BJ) relaxations and vibrations, and single points in four functionals, in PySCF, 2 runs (5 atoms): 98 to 105 s each on 8 vCPUs (AMD EPYC).", "search for a reaction's path, with the learned potential OrbMol-v2, 2 runs (9 atoms): 183 to 393 s each on 16 vCPUs (AMD EPYC).", "ωB97X-D3(BJ) saddle search and vibrations, and single points in four functionals, in PySCF, 2 runs (9 atoms): 1,931 to 2,784 s each on 16 vCPUs (AMD EPYC, Intel Xeon).", "ωB97X-D3(BJ) relaxation of a complex, its vibrations, and single points in four functionals, in PySCF, 3 runs (9 atoms): 418 to 1,969 s each on 16 vCPUs (AMD EPYC).", "CCSD(T) in a triple-zeta basis, and MP2 in that and a quadruple-zeta one, in PySCF, 2 runs (9 atoms): 1,829 to 2,254 s each on 32 vCPUs (AMD EPYC).", "CCSD(T) in a triple-zeta basis, and MP2 in that and a quadruple-zeta one, in PySCF (4 atoms): 91 s on 4 vCPUs (Intel Xeon).", "CCSD(T) in a triple-zeta basis, and MP2 in that and a quadruple-zeta one, in PySCF, 3 runs (4 to 5 atoms): 58 to 212 s each on 8 vCPUs (AMD EPYC)."]}